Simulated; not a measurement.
{"property": "local vibrational modes of a defect", "host": "monoclinic HfO₂", "formula": "HfO2", "defect": "Mg on a site of Hf paired with N on a site of O", "symbol": "Mg_Hf–N_O", "charge": "0", "space_group_of_the_host": "P2_1/c", "series": ["Local modes of N on a site of O paired with another defect, in monoclinic HfO₂", "Local modes of Mg_Hf–N_O in monoclinic HfO₂, by charge", "Local modes of Mg_Hf–N_O(0) across hosts"], "method": "Every value is calculated by DFT, and not measured, in the plane-wave PAW program VASP 6.6.1, and is in the meta-GGA r²SCAN unless it's under another method's name. The cell has 96 sites, on the lattice of r²SCAN in our DFT code, with one mean-value k-point, a cutoff of 500 eV and the PAW files Hf_sv_GW, Mg, N_GW_new and O_GW_new. Each run began with a rough one in PBEsol. The form and spin that it starts from were the lowest at this charge in HSE06, in a search of many sites, shapes and spins in our DFT code, on an earlier build, in which this charge is stable for some Fermi levels. That leaves out states whose carrier spreads into the host's bands. Such a search misses a lower form in about 4% of cases. r²SCAN relaxed that start, and moved the light atom (N#1) by ±0.02 Å along three axes. The other force constants began as the perfect supercell's in r²SCAN, with guessed springs for new bonds. Those that a local mode needs were then calculated, by further moves along it, until at least 95% of it lay along calculated moves. That analysis is by our own code. To compare methods, the screened hybrid HSE06 and the GGAs PBEsol and RPBE were each set to relax the defect in that cell, and to move it there along the highest of those modes, up to three (only the highest of a degenerate set), allowing for a small change in their shape. All keep that one lattice. Each method's own would change its values. There is no dispersion term, spin–orbit coupling, temperature or zero-point expansion of the lattice.", "lab_check": "For modes of heavier atoms, r²SCAN passed a check against 45 measured lines in semiconductors, with none in an oxide. It found no mode for one. Its harmonic values of the rest were 2.0% off on average and 9% at worst, and its changes between defects in one host were 8% off, with the right sign in 269 of the 270 that were over 3%. HSE06 was about 2% off, and PBEsol and RPBE 3 to 4% too low. Over both H and heavier atoms, 45 isotope shifts were 4.6% off. Most of the measured lines were read in abstracts, reviews and tables, and no mode in a gap of the host's bands was among them.", "known_error": "In 95 defects in oxides, nitrides and other crystals with wide gaps, a cell of about twice this size changed local modes by 0.5% on average and 2.6% at most, but for one that relaxed otherwise. A 2×2×2 k-mesh changed those of about 120 defects by 0.2% on average and 3% at most. Harder PAW files at 950 eV changed 115 defects' modes by 0.5% on average and 7% at most. Moving every atom changed three defects' by at most 0.2%. A mode near a band's edge can count as local in one cell and not in another, and one can be missed if it's weakly localised, above all in a gap, or if it lies mostly on a displaced neighbour. Under 1,000 cm⁻¹ HSE06's values, which come from its forces, are now and then rough. ", "definitions": "A local mode here lies outside the perfect crystal's phonon bands (over 1% above their top, or in a gap and 2.5% clear of them), and has at least 30% of its kinetic energy on the light atoms and their neighbours. The defect's other atoms may have modes of their own, which are given apart, and only where they were calculated and lie over 2% above the bands. The point group is that of the atoms within about 3 Å of the defect, to 0.05 Å. Modes that it makes degenerate are given as one, at their mean, since the cell's shape and its k-points can split them, and can lower the point group too. Wavenumbers are harmonic unless they're called anharmonic, and are for each element's commonest isotope. Whether a mode shows in infrared absorption or Raman scattering isn't calculated. A light atom's force constants and own wavenumbers are with every other atom held, along its three principal axes, and aren't lines of a spectrum. Its quartiles are those of the wavenumbers among which its kinetic energy along that axis is shared once all atoms move. Inside the host's bands these are rough, since they rest mostly on the perfect crystal's force constants, and are no sharp lines. A small v is a vacancy.", "structure_in_r²SCAN": {"shape": "One Mg lies on a 7-fold site of Hf, with 6 O at 2.01 to 2.27 Å and 1 N at 2.38 Å. One N lies 0.72 Å from a 3-fold site of O, with 1 O at 1.39 Å, 2 Hf at 2.21 to 2.24 Å and 1 Mg at 2.38 Å. Those two atoms are 2.38 Å apart. Of the host's other atoms, these have drawn apart: Hf–O from 2.14 to 3.08 Å.", "point_group": "C1", "atoms_Å": {"N#1": "0.000 0.000 0.000", "O#2": "0.057 0.380 -1.331", "Hf#3": "-1.590 1.075 1.087", "Hf#4": "1.448 -1.591 0.609", "Mg#5": "-1.175 -1.361 -1.560"}, "largest_force_left_eV/Å": 0.009}, "electrons_in_r²SCAN": {"net_spin_μB": 1, "moments_in_the_atoms'_spheres_μB": {"N#1": 0.53, "O#2": 0.15}, "least_gap_within_one_spin_at_the_k_point_eV": 1.67, "energies_of_other_net_spins_above_it_unrelaxed_eV": {"3 μB": 3.77}}, "top_of_the_host's_phonon_bands_in_r²SCAN": "820 cm⁻¹, from the force constants of a perfect cell of 144 sites. Those lack the long-range field of the longest longitudinal optical waves, which may lie higher, or in a gap. Without that field a gap among the optical bands can also close, and a mode in it then isn't listed.", "local_modes": [{"r²SCAN_wavenumber_cm⁻¹": 1031, "degeneracy": 1, "lies": "26% above the host's phonon bands", "motion": "It mainly stretches O#2–N#1.", "shares_of_its_kinetic_energy": {"N#1": 0.55, "O#2": 0.44}, "moves_for_a_longest_of_1": {"N#1": "-0.06 -0.27 0.96", "O#2": "0.09 0.27 -0.78"}, "changes_of_bonds_with_those_moves": {"N#1–O#2": 1.83, "N#1–Hf#3": -0.39, "N#1–Hf#4": -0.42, "N#1–Mg#5": 0.47}, "isotopes_in_r²SCAN": [{"change": "¹⁵N in place of ¹⁴N at N#1", "wavenumber_cm⁻¹": 1012, "shift_cm⁻¹": -19.1}, {"change": "¹⁸O in place of ¹⁶O at O#2", "wavenumber_cm⁻¹": 1006, "shift_cm⁻¹": -25.4}], "by_method_cm⁻¹": {"r²SCAN": 1031, "HSE06": 1118, "PBEsol": 1054, "RPBE": 1021}, "methods'_range_as_%_of_their_mean": 9.2}], "light_atoms_in_r²SCAN": [{"atom": "N#1", "neighbours_Å": {"O#2": 1.386, "Hf#3": 2.206, "Hf#4": 2.236, "Mg#5": 2.38}, "principal_axes": [{"axis": "-0.11 -0.20 0.97", "force_constant_eV/Å²": 32.3, "own_wavenumber_cm⁻¹": 792, "quartiles_cm⁻¹": [260, 1030, 1030]}, {"axis": "0.79 -0.61 -0.04", "force_constant_eV/Å²": 17.4, "own_wavenumber_cm⁻¹": 582, "quartiles_cm⁻¹": [570, 580, 630]}, {"axis": "0.60 0.77 0.22", "force_constant_eV/Å²": 7.89, "own_wavenumber_cm⁻¹": 391, "quartiles_cm⁻¹": [320, 390, 440]}]}], "bonds_by_method_Å": {"N#1–O#2": {"r²SCAN": 1.386, "HSE06": 1.364, "PBEsol": 1.374, "RPBE": 1.39}}, "host_crystal": {"primitive_cell_Å": ["5.1136 0.0000 -0.0068", "0.0000 5.1816 0.0000", "-0.8647 0.0000 5.2237"], "supercell_matrices": {"96 sites": [[0, 0, -2], [2, 0, 1], [-1, -2, 0]]}}, "run_times": ["r²SCAN relaxation, force constants and local modes, in VASP, in the small cell (96 atoms): 3,406 s on 32 vCPUs (AMD EPYC).", "HSE06 relaxation and displacements, in VASP, in the small cell (96 atoms): 6,331 s on 32 vCPUs (Intel Xeon).", "PBEsol relaxation and displacements, in VASP, in the small cell (96 atoms): 730 s on 32 vCPUs (AMD EPYC).", "RPBE relaxation and displacements, in VASP, in the small cell (96 atoms): 1,532 s on 32 vCPUs (AMD EPYC).", "r²SCAN single point at another spin, in VASP, in the small cell (96 atoms): 144 s on 32 vCPUs (Intel Xeon)."]}